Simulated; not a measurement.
{"material": "I4/mmm Sr₄P₂O(001) on Ibam Ba₂ZnAs₂(010)", "family": "junctions of semiconductors and insulators", "design": {"substrate": "Ba2ZnAs2", "film": "Sr4P2O", "fit": 1}, "method": "One abrupt interface between two stoichiometric slabs in vacuum, at 0 K, with the film strained to the substrate. Indices are on the axes of each space group's standard setting. Each crystal was relaxed beforehand in r²SCAN+rVV10 in VASP. The learned potential PET-MAD ranked its faces and endings, and with D3 chose the arrangement, and but for magnetic metals and some other magnets set the film's thinning and inner displacements and each slab's far face, which DFT holds as they are. r²SCAN+rVV10 in our DFT code (PAW, 480 eV, dipole correction) relaxed up to 6 Å on each side of the interface, and the same atoms of each slab alone, for up to three pairs of endings. The values are those of the pair with the highest work of separation less the cost of its two cuts, which is the potential's less what the bare slabs gain in DFT. Band edges are those of the unstrained bulk crystals in HSE06, plus any spin–orbit shift from r²SCAN in VASP, lined up by the atoms' potentials in each slab's middle, and followed to the interface along any field there.", "check_against_measurements": {"summary": "The valence offsets were compared with published measurements on 103 pairs, whatever face was measured, and the conduction offsets on 40, many of them derived from measured gaps. They were 0.91 and 0.93 eV off (root mean square). Half of the valence offsets were within 0.38 eV, but 19 missed by over 1 eV, and the worst by 3.9 eV. Sorted afterwards, those with a face that is said to be made neutral by a partly filled plane, or with a warning of a field, did no better than predicting no change, and those with a gap of over 6 eV were about 1.2 eV off. The work and the dipole are unchecked. About a fifth of the library was added after this comparison: most of its magnets, ordered alloys and semimetals, every crystal of over 24 atoms, and those with Pr, Nd or a noble gas.", "properties": {"valence offset": {"bar": "missed, with a mean error in a change of 0.92 eV, against a bar of 0.35 and 1.76 for predicting no change", "least_change_taken_as_resolved": "0.95 eV"}, "conduction offset": {"bar": "missed, with a mean error in a change of 0.70 eV, against a bar of 0.35 and 1.42 for predicting no change", "least_change_taken_as_resolved": "0.95 eV"}}}, "known_limit": "Our DFT code often warns that a k-mesh, which is shifted off Γ, lacks the crystal's symmetry. For 107 bulk crystals with that warning, the HSE06 gaps were within 0.1 eV of VASP's. Its effect on the slabs is untested.", "warnings": ["Nothing tests how far the two crystals would react in time, or whether this interface could be grown. Other faces, endings or oxygen contents can give very different values."], "substrate": {"formula": "Ba2ZnAs2", "space_group": "Ibam", "lattice_lengths_A": [6.881, 13.437, 6.543], "face": "(010)", "cells_in_the_ending": 1, "outer_planes_before_relaxing": "Ba₂, As₂ at 0.4 Å, Zn₂ at 1.9 Å", "on_the_relaxed_bare_face": "each element's outermost atom lies at a depth of 0.0 Å for Ba, 0.4 Å for As and 1.9 Å for Zn", "hse06_gap_eV": 1.12, "r2scan_rvv10_gap_without_spin_orbit_coupling_eV": 0.87, "spin_orbit_coupling_included": true, "bare_ionisation_energy_eV": 2.96, "bare_electron_affinity_eV": 1.84}, "film": {"formula": "Sr4P2O", "space_group": "I4/mmm", "lattice_lengths_A": [4.796, 4.796, 15.947], "face": "(001)", "cells_in_the_ending": 1, "outer_planes_before_relaxing": "Sr, P at 0.6 Å, Sr₂O at 2.8 Å", "on_the_relaxed_bare_face": "each element's outermost atom lies at a depth of 0.0 Å for Sr, 0.5 Å for P and 2.5 Å for O", "note": "The lattice lengths are the unstrained crystal's, and the bare levels the strained film's.", "hse06_gap_eV": 1.91, "r2scan_rvv10_gap_without_spin_orbit_coupling_eV": 1.52, "spin_orbit_coupling_included": true, "bare_ionisation_energy_eV": 3.76, "bare_electron_affinity_eV": 1.85}, "fit": "2 cells of Sr₄P₂O(001) on 1 of Ba₂ZnAs₂(010), with [110] along [001], in 45.0 Å² and 82 atoms; the film is strained by +1.5% and −3.5% in the plane and +0.7% along its normal", "values": {"valence_offset_eV": -0.58, "conduction_offset_eV": 0.21, "work_of_separation_J_per_m2": 1.11, "shortest_distance_across_A": 3.15, "interface_dipole_eV": 0.22, "alignment": "straddling (type I), with the lower conduction edge in Ba₂ZnAs₂ and the higher valence edge in Ba₂ZnAs₂"}, "standard_errors": {}, "definitions": {"valence_offset_eV": "The film's valence edge less the substrate's.", "conduction_offset_eV": "The film's conduction edge less the substrate's.", "work_of_separation_J_per_m2": "The energy to part the interface into two relaxed slabs, with the film still strained.", "shortest_distance_across_A": "The shortest distance between an atom of the substrate and one of the film.", "interface_dipole_eV": "How far joining raises the film's levels against the substrate's, from where a common vacuum level puts them."}, "search": ["the learned potential PET-MAD, with D3's dispersion, relaxed 32 placings, and has a work of separation of 1.12 J/m² for this one", "Ba₂ZnAs₂ ends, before relaxing and in one cell of its face, in Ba₂, As₂ at 0.4 Å, Zn₂ at 1.9 Å", "Sr₄P₂O ends, before relaxing and in one cell of its face, in Sr, P at 0.6 Å, Sr₂O at 2.8 Å"], "other_endings": [], "bonding": "shortest distance across 3.15 Å (Sr–As, the film's atom first); contacts within 1.17 times their covalent radii and 0.7 Å of both atoms' shortest: Sr–As 4.4 per nm² at 3.15 Å, P–Ba 4.4 per nm² at 3.29 Å", "structure": {"cell_A": [[6.543, 0.0, 0.0], [0.0, 6.881, 0.0], [0.0, 0.0, 61.44]], "symbols": "Ba Ba As As Zn Zn As As Ba Ba Ba Ba As As Zn Zn As As Ba Ba Ba Ba As As Zn Zn As As Ba Ba Ba Ba As As Zn Zn As As Ba Ba Sr P Sr Sr O P Sr Sr P Sr Sr O P Sr Sr P Sr Sr O P Sr Sr P Sr Sr O P Sr Sr P Sr Sr O P Sr Sr P Sr Sr O P Sr", "substrate_atoms": 40, "positions_from_the_learned_potential_A": [[6.54, 5.43, 6.64], [3.27, 1.46, 6.64], [3.27, 4.83, 7.09], [6.54, 2.06, 7.09], [1.64, 3.45, 8.54], [4.91, 3.45, 8.54], [3.27, 2.05, 9.92], [6.54, 4.84, 9.92], [6.54, 1.34, 10.38], [3.27, 5.55, 10.38], [3.27, 2.1, 13.33], [0.0, 4.78, 13.33], [6.54, 1.39, 13.75], [3.27, 5.5, 13.75], [4.91, 6.88, 15.2], [1.64, 6.88, 15.2], [0.0, 5.5, 16.64], [3.27, 1.39, 16.64], [3.27, 4.78, 17.06], [6.54, 2.1, 17.06], [0.0, 5.54, 20.04], [3.27, 1.34, 20.04], [3.27, 4.83, 20.47], [6.54, 2.06, 20.47], [1.64, 3.44, 21.91], [4.91, 3.44, 21.91], [3.27, 2.06, 23.36], [0.0, 4.83, 23.36], [6.54, 1.34, 23.78], [3.27, 5.54, 23.78], [3.23, 2.1, 26.73], [6.5, 4.75, 26.72], [6.49, 1.36, 27.18], [3.22, 5.5, 27.17], [4.86, 6.86, 28.58], [1.59, 6.87, 28.58], [6.5, 5.45, 30.01], [3.22, 1.39, 30.02], [3.22, 4.83, 30.5], [6.5, 2.01, 30.51], [3.22, 1.72, 54.8], [3.23, 5.13, 54.22], [1.59, 6.86, 52.07], [4.86, 6.86, 52.07], [3.23, 1.7, 52.19], [3.23, 5.14, 49.84], [3.23, 1.7, 49.2], [3.23, 5.14, 46.8], [3.23, 1.7, 46.16], [4.86, 6.86, 43.99], [1.59, 6.86, 43.99], [3.23, 5.14, 43.99], [3.23, 1.7, 41.81], [3.23, 5.14, 41.17], [3.23, 1.7, 38.77], [3.23, 5.14, 38.13], [1.65, 6.8, 36.03], [4.92, 0.04, 36.02], [3.23, 1.69, 35.95], [3.22, 5.18, 33.77], [3.22, 1.45, 33.15], [6.5, 5.16, 54.8], [6.5, 1.69, 54.22], [4.86, 3.42, 52.07], [1.59, 3.42, 52.07], [6.5, 5.14, 52.19], [6.5, 1.7, 49.84], [6.5, 5.14, 49.2], [6.5, 1.7, 46.8], [6.5, 5.14, 46.16], [1.59, 3.42, 43.99], [4.86, 3.42, 43.99], [6.5, 1.7, 43.99], [6.5, 5.14, 41.81], [6.5, 1.7, 41.17], [6.5, 5.14, 38.77], [6.5, 1.7, 38.13], [4.81, 3.48, 35.87], [1.53, 3.36, 35.87], [6.5, 5.14, 35.96], [6.49, 1.66, 33.77], [6.5, 5.38, 33.15]], "relaxed_positions_A": [[6.54, 5.43, 6.64], [3.27, 1.46, 6.64], [3.27, 4.83, 7.09], [6.54, 2.06, 7.09], [1.64, 3.45, 8.54], [4.91, 3.45, 8.54], [3.27, 2.05, 9.92], [6.54, 4.84, 9.92], [6.54, 1.34, 10.38], [3.27, 5.55, 10.38], [3.27, 2.1, 13.33], [0.0, 4.78, 13.33], [6.54, 1.39, 13.75], [3.27, 5.5, 13.75], [4.91, 6.88, 15.2], [1.64, 6.88, 15.2], [0.0, 5.5, 16.64], [3.27, 1.39, 16.64], [3.27, 4.78, 17.06], [6.54, 2.1, 17.06], [0.0, 5.54, 20.04], [3.27, 1.34, 20.04], [3.27, 4.83, 20.47], [6.54, 2.06, 20.47], [1.64, 3.44, 21.91], [4.91, 3.44, 21.91], [3.27, 2.06, 23.36], [0.0, 4.83, 23.36], [6.54, 1.34, 23.78], [3.27, 5.54, 23.78], [3.25, 2.1, 26.76], [6.52, 4.76, 26.76], [6.51, 1.36, 27.17], [3.24, 5.5, 27.17], [4.88, 6.87, 28.6], [1.6, 6.87, 28.6], [6.51, 5.45, 30.04], [3.24, 1.4, 30.04], [3.24, 4.84, 30.52], [6.51, 2.01, 30.52], [3.23, 1.72, 54.81], [3.24, 5.13, 54.23], [1.6, 6.86, 52.08], [4.87, 6.86, 52.08], [3.24, 1.7, 52.2], [3.24, 5.14, 49.85], [3.24, 1.7, 49.21], [3.24, 5.14, 46.81], [3.24, 1.7, 46.17], [4.87, 6.86, 44.0], [1.6, 6.86, 44.0], [3.24, 5.14, 44.0], [3.24, 1.7, 41.82], [3.24, 5.14, 41.18], [3.24, 1.7, 38.78], [3.24, 5.14, 38.14], [1.64, 6.82, 36.04], [4.91, 0.03, 36.04], [3.23, 1.69, 35.93], [3.23, 5.18, 33.79], [3.23, 1.45, 33.19], [6.5, 5.16, 54.81], [6.51, 1.69, 54.23], [4.87, 3.42, 52.08], [1.6, 3.42, 52.08], [6.51, 5.14, 52.2], [6.51, 1.7, 49.85], [6.51, 5.14, 49.21], [6.51, 1.7, 46.81], [6.51, 5.14, 46.17], [1.6, 3.42, 44.0], [4.87, 3.42, 44.0], [6.51, 1.7, 44.0], [6.51, 5.14, 41.82], [6.51, 1.7, 41.18], [6.51, 5.14, 38.78], [6.51, 1.7, 38.14], [4.82, 3.47, 35.87], [1.55, 3.38, 35.87], [6.5, 5.15, 35.93], [6.5, 1.66, 33.79], [6.5, 5.4, 33.19]], "largest_force_eV_per_A": 0.039}, "run_times": ["structure search with the learned potential PET-MAD and D3 (82 atoms): 217 s on 16 vCPUs (AMD EPYC).", "r²SCAN+rVV10 potentials and edges of a bulk crystal in our DFT code, 2 runs (7 to 10 atoms): 6 to 11 s each on 16 vCPUs (AMD EPYC).", "HSE06 band edges of a bulk crystal in our DFT code, 2 runs (7 to 10 atoms): 9 to 13 s each on 16 vCPUs (AMD EPYC).", "r²SCAN+rVV10 relaxation of a slab in our DFT code, 3 runs (40 to 82 atoms): 89 to 269 s each on 16 vCPUs (Intel Xeon).", "r²SCAN+rVV10 single point of a slab in our DFT code, 3 runs (40 to 82 atoms): 30 to 157 s each on 16 vCPUs (AMD EPYC, Intel Xeon)."]}